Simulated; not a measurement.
{"material": "amorphous Si₇₆Y₁₃Ti₆La₅ oxide", "family": "silicate, aluminate and oxynitride glasses", "design": {"Al": 0, "Mg": 0, "Sr": 0, "La": 5, "Y": 13, "Sc": 0, "Ta": 0, "Ti": 6, "nitrogen": 0}, "nominal_atomic_percent": {"Si": 26.12, "Y": 4.47, "Ti": 2.06, "La": 1.72, "O": 65.64}, "method": "One small cell of this glass, which a learned potential quenched from the melt. r²SCAN in the DFT code relaxed the atoms without spin, in a cell whose volume the potential had set, and HSE06 was run on the result. A gap lies between a cell's highest filled and lowest empty levels at Γ, so tail and defect states count. The formation energy is from the elements' crystals and O₂ and N₂ molecules, with no correction. The quench is many orders of magnitude faster than any real melt's, and the glass has no hydrogen or pores, so a deposited film may be denser or lighter. This composition may crystallise or unmix when it is really melted.", "check_against_measurements": "None of these values has been checked against measurements.", "atoms_in_the_cell": {"La": 1, "O": 52, "Si": 21, "Ti": 2, "Y": 3}, "shows_crystalline_order": false, "formation_energy_ev_per_atom": -3.066, "r2scan_gap_ev": 3.84, "hse06_gap_ev": 5.179, "relaxation": {"converged": true, "steps": 13, "energy_change_ev": -0.144, "largest_force_left_ev_per_angstrom": 0.08}, "structure_from_the_learned_potential": {"cubic_cell_side_angstrom": 10.584, "positions_angstrom": {"La": [[7.146, 8.543, 4.501]], "O": [[10.205, 8.504, 7.152], [1.426, 2.484, 5.075], [1.908, 9.337, 0.779], [8.437, 0.427, 9.698], [2.61, 9.972, 3.193], [0.777, 6.242, 7.946], [0.403, 2.343, 0.042], [2.879, 5.825, 2.926], [6.523, 5.117, 7.66], [4.765, 4.204, 3.491], [0.453, 8.336, 9.504], [6.447, 10.454, 7.392], [9.403, 2.363, 4.718], [0.423, 0.74, 3.377], [4.133, 0.947, 6.87], [7.196, 5.012, 2.997], [2.659, 7.39, 5.041], [5.198, 5.804, 1.458], [7.198, 10.349, 1.439], [9.661, 4.683, 9.132], [3.1, 1.991, 9.162], [6.937, 7.631, 6.888], [2.318, 8.26, 7.531], [8.82, 9.859, 5.365], [5.386, 2.83, 8.284], [7.925, 2.745, 7.53], [0.649, 3.672, 7.379], [7.911, 6.183, 0.21], [6.234, 8.112, 2.227], [4.415, 6.658, 6.999], [0.173, 7.307, 1.3], [4.416, 9.056, 6.071], [6.122, 5.917, 5.12], [2.663, 1.25, 1.189], [0.368, 3.121, 2.65], [1.022, 9.963, 5.49], [1.714, 4.383, 9.715], [1.931, 4.982, 5.386], [6.035, 0.11, 4.928], [9.777, 9.653, 0.828], [0.461, 6.306, 3.779], [3.384, 3.857, 1.18], [9.94, 0.573, 7.259], [7.35, 3.797, 9.768], [3.189, 3.331, 6.9], [4.497, 9.891, 1.305], [6.647, 3.258, 5.061], [6.299, 8.769, 10.167], [0.179, 8.788, 3.378], [9.245, 4.108, 1.018], [9.008, 1.555, 1.496], [8.61, 7.285, 2.98]], "Si": [[4.046, 4.92, 2.211], [6.203, 4.498, 4.199], [5.213, 10.46, 6.323], [3.962, 2.25, 7.817], [5.984, 9.282, 1.069], [0.221, 2.208, 4.009], [1.124, 9.978, 3.864], [8.532, 4.768, 10.334], [10.075, 2.768, 1.344], [2.948, 10.301, 1.606], [5.995, 6.312, 6.719], [0.839, 7.839, 8.034], [10.226, 7.357, 2.854], [1.799, 3.597, 6.159], [8.598, 0.191, 0.722], [6.768, 3.627, 8.24], [0.651, 4.802, 8.62], [2.003, 6.11, 4.254], [10.171, 9.908, 6.274], [0.464, 8.684, 0.486], [3.418, 7.822, 6.413]], "Ti": [[6.937, 6.359, 1.805], [2.389, 2.755, 0.085]], "Y": [[7.745, 1.532, 5.65], [7.575, 9.115, 8.537], [9.648, 2.053, 8.701]]}}, "structure_relaxed_by_dft": {"cubic_cell_side_angstrom": 10.584, "positions_angstrom": {"La": [[7.192, 8.448, 4.508]], "O": [[10.247, 8.545, 7.17], [1.406, 2.509, 5.07], [1.97, 9.286, 0.892], [8.462, 0.38, 9.738], [2.757, 10.083, 3.248], [0.726, 6.277, 8.014], [0.352, 2.347, 0.037], [2.843, 5.875, 2.91], [6.495, 5.049, 7.659], [4.717, 4.246, 3.455], [0.503, 8.41, 9.552], [6.459, 10.46, 7.376], [9.403, 2.318, 4.65], [0.511, 0.763, 3.339], [4.123, 0.911, 6.862], [7.049, 5.234, 2.947], [2.695, 7.405, 5.071], [5.023, 5.745, 1.297], [7.257, 10.291, 1.492], [9.655, 4.614, 9.132], [3.031, 1.977, 9.13], [6.941, 7.575, 6.948], [2.336, 8.252, 7.57], [8.854, 9.845, 5.351], [5.366, 2.756, 8.293], [7.88, 2.688, 7.473], [0.657, 3.714, 7.354], [7.818, 6.12, 0.112], [6.186, 8.067, 2.191], [4.399, 6.627, 7.06], [0.163, 7.298, 1.33], [4.458, 9.014, 6.128], [6.053, 5.928, 5.157], [2.663, 1.219, 1.125], [0.354, 3.15, 2.634], [1.064, 10.025, 5.502], [1.715, 4.365, 9.697], [2.008, 4.997, 5.394], [6.028, 0.076, 4.918], [9.852, 9.69, 0.895], [0.472, 6.326, 3.846], [3.266, 3.815, 1.216], [9.963, 0.592, 7.238], [7.377, 3.685, 9.74], [3.216, 3.31, 6.868], [4.556, 9.944, 1.292], [6.653, 3.311, 4.944], [6.322, 8.74, 10.189], [0.428, 8.803, 3.339], [9.177, 4.101, 1.035], [8.994, 1.559, 1.528], [8.727, 7.457, 3.137]], "Si": [[3.928, 4.898, 2.192], [6.141, 4.572, 4.167], [5.222, 10.438, 6.314], [3.929, 2.212, 7.809], [6.017, 9.291, 1.079], [0.235, 2.217, 3.98], [1.259, 10.043, 3.882], [8.504, 4.72, 10.307], [10.045, 2.777, 1.347], [3.006, 10.317, 1.631], [5.973, 6.285, 6.767], [0.851, 7.876, 8.082], [10.305, 7.418, 2.912], [1.814, 3.612, 6.154], [8.641, 0.176, 0.765], [6.743, 3.557, 8.227], [0.642, 4.798, 8.626], [2.019, 6.145, 4.275], [10.201, 9.927, 6.253], [0.511, 8.692, 0.563], [3.438, 7.806, 6.461]], "Ti": [[6.689, 6.349, 1.601], [2.332, 2.733, 0.075]], "Y": [[7.701, 1.544, 5.546], [7.553, 9.124, 8.521], [9.59, 2.025, 8.675]]}}, "run_times": ["a learned potential's quench at 7 K/ps in LAMMPS, 4 melts to a run, 4 runs (399 to 401 atoms): 3,864 to 3,896 s each on 4 vCPUs (AMD EPYC).", "a learned potential's quench of 6 small cells in LAMMPS (79 atoms): 203 s on 4 vCPUs (AMD EPYC).", "r²SCAN relaxation, 6 runs (79 to 81 atoms): 48 to 97 s each on 16 vCPUs (AMD EPYC).", "r²SCAN single point, 6 runs (79 to 81 atoms): 7 to 12 s each on 16 vCPUs (AMD EPYC).", "HSE06 single point, 6 runs (79 to 81 atoms): 14 to 25 s each on 16 vCPUs (AMD EPYC)."]}